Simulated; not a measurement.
{"material": "P-4m2 CdZnTe₂(100) [zincblende (110)] on F-43m InSb(110)", "family": "junctions of semiconductors and insulators", "design": {"substrate": "InSb", "film": "CdZnTe2", "fit": 1}, "method": "One abrupt interface between two stoichiometric slabs in vacuum, at 0 K, with the film strained to the substrate. Indices are on the axes of each space group's standard setting. Each crystal was relaxed beforehand in r²SCAN+rVV10 in VASP. The learned potential PET-MAD ranked its faces and endings, and with D3 chose the arrangement, and but for magnetic metals and some other magnets set the film's thinning and inner displacements and each slab's far face, which DFT holds as they are. r²SCAN+rVV10 in our DFT code (PAW, 480 eV, dipole correction) relaxed up to 6 Å on each side of the interface, and the same atoms of each slab alone, for up to three pairs of endings. The values are those of the pair with the highest work of separation less the cost of its two cuts, which is the potential's less what the bare slabs gain in DFT. Band edges are those of the unstrained bulk crystals in HSE06, plus any spin–orbit shift from r²SCAN in VASP, lined up by the atoms' potentials in each slab's middle, and followed to the interface along any field there.", "check_against_measurements": {"summary": "The valence offsets were compared with published measurements on 103 pairs, whatever face was measured, and the conduction offsets on 40, many of them derived from measured gaps. They were 0.91 and 0.93 eV off (root mean square). Half of the valence offsets were within 0.38 eV, but 19 missed by over 1 eV, and the worst by 3.9 eV. Sorted afterwards, those with a face that is said to be made neutral by a partly filled plane, or with a warning of a field, did no better than predicting no change, and those with a gap of over 6 eV were about 1.2 eV off. The work and the dipole are unchecked. About a fifth of the library was added after this comparison: most of its magnets, ordered alloys and semimetals, every crystal of over 24 atoms, and those with Pr, Nd or a noble gas.", "properties": {"valence offset": {"bar": "missed, with a mean error in a change of 0.92 eV, against a bar of 0.35 and 1.76 for predicting no change", "least_change_taken_as_resolved": "0.95 eV"}, "conduction offset": {"bar": "missed, with a mean error in a change of 0.70 eV, against a bar of 0.35 and 1.42 for predicting no change", "least_change_taken_as_resolved": "0.95 eV"}}}, "known_limit": "Our DFT code often warns that a k-mesh, which is shifted off Γ, lacks the crystal's symmetry. For 107 bulk crystals with that warning, the HSE06 gaps were within 0.1 eV of VASP's. Its effect on the slabs is untested.", "warnings": ["Under this face, CdZnTe₂'s ordered cell has planes with unlike shares of Cd and Zn, where a random alloy's are alike. So its bare levels and the values belong to this ordering and ending, and needn't be the alloy's.", "CdZnTe₂ is a small ordered cell, which stands for a crystal whose mixed atoms are usually disordered. Its gap and band edges may differ from a random one's by a few tenths of an eV.", "Nothing tests how far the two crystals would react in time, or whether this interface could be grown. Other faces, endings or oxygen contents can give very different values."], "caution": "Some of these results are doubtful; see the notes after them.", "substrate": {"formula": "InSb", "space_group": "F-43m", "lattice_lengths_A": [6.528, 6.528, 6.528], "face": "(110)", "cells_in_the_ending": 1, "outer_planes_before_relaxing": "InSb, InSb at 2.3 Å", "on_the_relaxed_bare_face": "each element's outermost atom lies at a depth of 0.0 Å for Sb and 0.8 Å for In", "hse06_gap_eV": 0.09, "r2scan_rvv10_gap_without_spin_orbit_coupling_eV": 0.09, "spin_orbit_coupling_included": true, "bare_ionisation_energy_eV": 4.59, "bare_electron_affinity_eV": 4.51}, "film": {"formula": "CdZnTe2", "space_group": "P-4m2", "lattice_lengths_A": [4.431, 4.431, 6.381], "face": "(100)", "cells_in_the_ending": 1, "outer_planes_before_relaxing": "ZnTe, CdTe at 2.2 Å", "on_the_relaxed_bare_face": "each element's outermost atom lies at a depth of 0.0 Å for Te, 0.7 Å for Zn and 2.2 Å for Cd", "note": "The lattice lengths are the unstrained crystal's, and the bare levels the strained film's.", "hse06_gap_eV": 1.53, "r2scan_rvv10_gap_without_spin_orbit_coupling_eV": 1.36, "spin_orbit_coupling_included": true, "bare_ionisation_energy_eV": 5.46, "bare_electron_affinity_eV": 3.93}, "fit": "1 cell of CdZnTe₂(100) on 1 of InSb(110), with [010] along [1-10], in 30.1 Å² and 40 atoms; the film is strained by +4.2% and +2.3% in the plane and −2.0% along its normal", "values": {"valence_offset_eV": -0.68, "conduction_offset_eV": 0.76, "work_of_separation_J_per_m2": 0.93, "shortest_distance_across_A": 2.62, "interface_dipole_eV": 0.18, "alignment": "straddling (type I), with the lower conduction edge in InSb and the higher valence edge in InSb"}, "standard_errors": {}, "definitions": {"valence_offset_eV": "The film's valence edge less the substrate's.", "conduction_offset_eV": "The film's conduction edge less the substrate's.", "work_of_separation_J_per_m2": "The energy to part the interface into two relaxed slabs, with the film still strained.", "shortest_distance_across_A": "The shortest distance between an atom of the substrate and one of the film.", "interface_dipole_eV": "How far joining raises the film's levels against the substrate's, from where a common vacuum level puts them."}, "search": ["the learned potential PET-MAD, with D3's dispersion, relaxed 32 placings of 2 pairs of endings, and has a work of separation of 0.97 J/m² for this one", "InSb ends, before relaxing and in one cell of its face, in InSb, InSb at 2.3 Å", "CdZnTe₂ ends, before relaxing and in one cell of its face, in ZnTe, CdTe at 2.2 Å", "CdZnTe₂'s indices are on its ordered cell's axes, and its (100) is the (110) face of its parent zincblende"], "other_endings": ["in the same DFT with CdZnTe₂ ending in CdTe, ZnTe at 2.2 Å, which ranks 0.05 J/m² behind: valence offset −0.63 eV, conduction offset +0.81 eV, dipole +0.11 eV and work of separation 0.89 J/m², with a bare ionisation energy of 5.33 eV for CdZnTe₂ and Cd–Sb nearest across (its joined cell's furthest atom, of In, moved 0.12 Å)"], "bonding": "shortest distance across 2.62 Å (Zn–Sb, the film's atom first); contacts within 1.17 times their covalent radii and 0.7 Å of both atoms' shortest: Zn–Sb 3.3 per nm² at 2.62 Å, Te–In 3.3 per nm² at 2.88 Å", "structure": {"cell_A": [[4.616, 0.0, 0.0], [0.0, 6.528, 0.0], [0.0, 0.0, 56.0]], "symbols": "In Sb In Sb In Sb In Sb In Sb In Sb In Sb In Sb In Sb In Sb Cd Te Zn Te Cd Te Zn Te Cd Te Zn Te Cd Te Zn Te Cd Te Zn Te", "substrate_atoms": 20, "positions_from_the_learned_potential_A": [[2.3, 3.73, 7.43], [0.0, 5.1, 6.61], [0.01, 6.47, 9.12], [2.31, 1.58, 9.21], [2.31, 3.26, 11.48], [0.0, 4.9, 11.48], [0.0, 0.0, 13.79], [2.31, 1.63, 13.79], [2.31, 3.26, 16.1], [0.0, 4.9, 16.1], [0.0, 0.0, 18.41], [2.31, 1.63, 18.41], [2.31, 3.26, 20.71], [0.0, 4.9, 20.71], [0.0, 0.0, 23.02], [2.31, 1.63, 23.02], [2.3, 3.24, 25.35], [4.61, 4.88, 25.3], [4.6, 0.06, 27.53], [2.29, 1.68, 27.69], [4.59, 0.57, 48.7], [2.29, 1.95, 49.39], [2.29, 3.34, 47.16], [4.6, 4.79, 47.14], [4.6, 0.1, 44.95], [2.29, 1.8, 44.95], [2.29, 3.35, 42.78], [4.6, 4.8, 42.78], [4.6, 0.1, 40.61], [2.29, 1.8, 40.61], [2.29, 3.35, 38.44], [4.6, 4.8, 38.44], [4.6, 0.1, 36.27], [2.29, 1.8, 36.27], [2.29, 3.36, 34.13], [4.6, 4.8, 34.09], [4.61, 0.11, 31.94], [2.3, 1.8, 31.97], [2.29, 3.29, 29.76], [4.6, 4.78, 29.77]], "relaxed_positions_A": [[2.3, 3.73, 7.43], [0.0, 5.1, 6.61], [0.01, 6.47, 9.12], [2.31, 1.58, 9.21], [2.31, 3.26, 11.48], [0.0, 4.9, 11.48], [0.0, 0.0, 13.79], [2.31, 1.63, 13.79], [2.31, 3.26, 16.1], [0.0, 4.9, 16.1], [0.0, 0.0, 18.41], [2.31, 1.63, 18.41], [2.31, 3.26, 20.71], [0.0, 4.9, 20.71], [0.0, 0.0, 23.02], [2.31, 1.63, 23.02], [2.3, 3.24, 25.35], [4.61, 4.88, 25.3], [4.6, 0.06, 27.53], [2.29, 1.68, 27.69], [4.59, 0.57, 48.7], [2.29, 1.95, 49.39], [2.29, 3.34, 47.16], [4.6, 4.79, 47.14], [4.6, 0.1, 44.95], [2.29, 1.8, 44.95], [2.29, 3.35, 42.78], [4.6, 4.8, 42.78], [4.6, 0.1, 40.61], [2.29, 1.8, 40.61], [2.29, 3.35, 38.44], [4.6, 4.8, 38.44], [4.6, 0.1, 36.27], [2.29, 1.8, 36.27], [2.29, 3.36, 34.13], [4.6, 4.8, 34.09], [4.61, 0.11, 31.94], [2.3, 1.8, 31.97], [2.29, 3.29, 29.76], [4.6, 4.78, 29.77]], "largest_force_eV_per_A": 0.056}, "notes_on_the_results": {"warnings": ["r²SCAN inverts InSb's bands, at least with spin–orbit coupling, so its shifts are those of its p and s levels at Γ, which were told apart once beforehand. Its edges are less sure for that."]}, "run_times": ["structure search with the learned potential PET-MAD and D3 (40 atoms): 110 s on 16 vCPUs (AMD EPYC).", "r²SCAN+rVV10 potentials and edges of a bulk crystal in our DFT code, 2 runs (2 to 4 atoms): 5 s each on 16 vCPUs (AMD EPYC).", "HSE06 band edges of a bulk crystal in our DFT code, 2 runs (2 to 4 atoms): 6 to 8 s each on 16 vCPUs (AMD EPYC).", "r²SCAN+rVV10 relaxation of a slab in our DFT code, 5 runs (20 to 40 atoms): 26 to 56 s each on 16 vCPUs (AMD EPYC, Intel Xeon).", "r²SCAN+rVV10 single point of a slab in our DFT code, 5 runs (20 to 40 atoms): 14 to 76 s each on 16 vCPUs (AMD EPYC, Intel Xeon)."]}